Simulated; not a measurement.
{"formula": "Ag(PF6)2", "space_group": "P-1", "property": "orbital make-up of the electronic states", "method": {"name": "r²SCAN+rVV10, with Löwdin's projections of the states", "program": "our DFT code", "known_error": "In our tests on 61 crystals, our DFT code and VASP agreed within 0.05 eV on a centre and 1 point on a share nine times in ten, but another choice of orbitals often changes a share by 10 to 60% of itself, and typically moves a centre by 0.1 eV, or by 0.3 for an early metal's d and 0.7 for a metal's p."}, "notes": ["Our DFT code projects the states on free atoms' orbitals, made orthogonal by Löwdin's method, and our own script averages over energy, so counts and shares are approximate.", "A shell's centre is the mean energy of the middle 80% of its filled states, over all its element's atoms, and its marks are the means around their 10% and 90% points. Its count includes its share of the bonds, so a formally empty shell has one too.", "What a shell has below the lowest energy that is counted, as in the 2s bands of N, O and F, is left out, so its count can be short.", "Energies are from the valence-band top, and states are counted down to −12 eV. A shell may have gaps between its marks, so its centre is a mean and needn't be a level. Weight in a distant band can pull a mark far out, and the centre too.", "The shares of the highest filled and the lowest empty state are means over any states that are degenerate with them. Those within 0.3 eV can differ, since a flatter band nearby can outweigh that state.", "The rest of the states lies in shells that aren't named, such as most elements' outer s, or in no orbital, as between the atoms. Most metals' empty p shells aren't projected on, so their neighbours' counts and shares take in part of that weight.", "The remaining notes are on the crystal's structure and ground state.", "Without a U, the gap in r²SCAN+rVV10 of a compound with moments on an open d shell can be several times too narrow.", "r²SCAN+rVV10 can choose the wrong magnetic order, or give one to a crystal that really has none."], "caution": "The crystal's structure or ground state is in some doubt; see the notes after the results.", "values": {"filled_shells": {"Ag 4d": {"electrons_per_atom": 9.3, "centre_eV": -1.88, "lower_mark_eV": -4.5, "upper_mark_eV": -0.4}, "P 3p": {"electrons_per_atom": 0.8, "centre_eV": -6.02, "lower_mark_eV": -6.5, "upper_mark_eV": -4.5}, "F 2p": {"electrons_per_atom": 5.5, "centre_eV": -2.93, "lower_mark_eV": -6.3, "upper_mark_eV": -0.8}}, "shares_within_0.3_eV_of_the_valence_band_top_percent": {"F 2p": 54, "Ag 4d": 45, "the rest": 2}, "shares_within_0.3_eV_of_the_conduction_band_bottom_percent": {"Ag 4d": 62, "F 2p": 36, "the rest": 2}, "shares_of_the_highest_filled_state_percent": {"F 2p": 53, "Ag 4d": 45, "the rest": 2}, "shares_of_the_lowest_empty_state_percent": {"Ag 4d": 61, "F 2p": 36, "the rest": 3}, "other_spins_edge_below_the_valence_band_top_eV": 0.14, "other_spins_edge_above_the_conduction_band_bottom_eV": 5.29, "top_and_bottom_have_opposite_spins": false}, "structure": {"cell": {"a": 4.921, "b": 4.998, "c": 8.105, "alpha": 75.05, "beta": 88.1, "gamma": 67.13}, "sites": [["Ag", "1a", 0, 0, 0], ["P", "2i", 0.2488, 0.5224, 0.735], ["F", "2i", 0.0923, 0.285, 0.2617], ["F", "2i", 0.1933, 0.3042, 0.6453], ["F", "2i", 0.2272, 0.2902, 0.9327], ["F", "2i", 0.2858, 0.7424, 0.5701], ["F", "2i", 0.314, 0.7239, 0.8593], ["F", "2i", 0.4019, 0.6772, 0.2344]], "relaxed_in": "r²SCAN+rVV10", "starting_structure": "a guess, made by putting other elements into another crystal's structure, and relaxing or resizing it with learned potentials"}, "ground_state": {"method": "r²SCAN+rVV10", "program": "our DFT code", "energy_above_hull_meV_per_atom": 18, "magnetic_order": "ferromagnetic", "kind_of_order_is_decided_in_this_method": false}, "notes_on_the_results": {"notes": ["The remaining notes are on the crystal's structure and ground state.", "The magnetic order is undecided, since the lowest states are too close to rank with confidence."]}, "run_times": {"this_property": ["Our DFT code, r²SCAN+rVV10 single point with density of states (15 atoms, 144 k-points, 1,092-point k-mesh for the density of states, spin-polarised): 84 s on 16 vCPUs (AMD EPYC)."]}}